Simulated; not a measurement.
{"material": "Fm-3m PbS(100) on Fm-3m SrTe(100)", "family": "junctions of semiconductors and insulators", "design": {"substrate": "SrTe", "film": "PbS", "fit": 1}, "method": "One abrupt interface between two stoichiometric slabs in vacuum, at 0 K, with the film strained to the substrate. Indices are on the axes of each space group's standard setting. Each crystal was relaxed beforehand in r²SCAN+rVV10 in VASP. The learned potential PET-MAD ranked its faces and endings, and with D3 chose the arrangement, and but for magnetic metals and some other magnets set the film's thinning and inner displacements and each slab's far face, which DFT holds as they are. r²SCAN+rVV10 in our DFT code (PAW, 480 eV, dipole correction) relaxed up to 6 Å on each side of the interface, and the same atoms of each slab alone, for up to three pairs of endings. The values are those of the pair with the highest work of separation less the cost of its two cuts, which is the potential's less what the bare slabs gain in DFT. Band edges are those of the unstrained bulk crystals in HSE06, plus any spin–orbit shift, lined up by the atoms' potentials in each slab's middle, and followed to the interface along any field there. The spin–orbit shifts of PbS are HSE06's own, on that build. They're how far the whole zone's edges move, against the mean potential, when the coupling is turned on. The spin–orbit shifts of SrTe are from r²SCAN in VASP.", "check_against_measurements": {"summary": "The valence offsets were compared with published measurements on 103 pairs, whatever face was measured, and the conduction offsets on 40, many of them derived from measured gaps. They were 0.91 and 0.93 eV off (root mean square). Half of the valence offsets were within 0.38 eV, but 19 missed by over 1 eV, and the worst by 3.9 eV. Sorted afterwards, those with a face that is said to be made neutral by a partly filled plane, or with a warning of a field, did no better than predicting no change, and those with a gap of over 6 eV were about 1.2 eV off. The work and the dipole are unchecked. About a fifth of the library was added after this comparison: most of its magnets, ordered alloys and semimetals, every crystal of over 24 atoms, and those with Pr, Nd or a noble gas.", "properties": {"valence offset": {"bar": "missed, with a mean error in a change of 0.92 eV, against a bar of 0.35 and 1.76 for predicting no change", "least_change_taken_as_resolved": "0.95 eV"}, "conduction offset": {"bar": "missed, with a mean error in a change of 0.70 eV, against a bar of 0.35 and 1.42 for predicting no change", "least_change_taken_as_resolved": "0.95 eV"}}}, "known_limit": "Our DFT code often warns that a k-mesh, which is shifted off Γ, lacks the crystal's symmetry. For 107 bulk crystals with that warning, the HSE06 gaps were within 0.1 eV of VASP's. Its effect on the slabs is untested.", "warnings": ["Nothing tests how far the two crystals would react in time, or whether this interface could be grown. Other faces, endings or oxygen contents can give very different values."], "caution": "Some of these results are doubtful; see the notes after them.", "substrate": {"formula": "SrTe", "space_group": "Fm-3m", "lattice_lengths_A": [6.679, 6.679, 6.679], "face": "(100)", "cells_in_the_ending": 1, "outer_planes_before_relaxing": "SrTe, SrTe at 3.3 Å", "on_the_relaxed_bare_face": "each element's outermost atom lies at a depth of 0.0 Å for Te and 0.1 Å for Sr", "hse06_gap_eV": 2.2, "r2scan_rvv10_gap_without_spin_orbit_coupling_eV": 2.1, "spin_orbit_coupling_included": true, "bare_ionisation_energy_eV": 4.62, "bare_electron_affinity_eV": 2.42}, "film": {"formula": "PbS", "space_group": "Fm-3m", "lattice_lengths_A": [5.944, 5.944, 5.944], "face": "(100)", "cells_in_the_ending": 1, "outer_planes_before_relaxing": "PbS, PbS at 3.0 Å", "on_the_relaxed_bare_face": "each element's outermost atom lies at a depth of 0.0 Å for Pb and 0.0 Å for S", "note": "The lattice lengths are the unstrained crystal's, and the bare levels the strained film's.", "hse06_gap_eV": 0.3, "r2scan_rvv10_gap_without_spin_orbit_coupling_eV": 0.59, "spin_orbit_coupling_included": true, "bare_ionisation_energy_eV": 4.42, "bare_electron_affinity_eV": 4.12}, "fit": "5 cells of PbS(100) on 4 of SrTe(100), with [031] along [011], in 89.2 Å² and 128 atoms; the film is strained by +0.5% and +0.5% in the plane and +0.1% along its normal", "values": {"valence_offset_eV": 0.44, "conduction_offset_eV": -1.45, "work_of_separation_J_per_m2": 0.44, "shortest_distance_across_A": 3.15, "interface_dipole_eV": 0.25, "alignment": "straddling (type I), with the lower conduction edge in PbS and the higher valence edge in PbS"}, "standard_errors": {}, "definitions": {"valence_offset_eV": "The film's valence edge less the substrate's.", "conduction_offset_eV": "The film's conduction edge less the substrate's.", "work_of_separation_J_per_m2": "The energy to part the interface into two relaxed slabs, with the film still strained.", "shortest_distance_across_A": "The shortest distance between an atom of the substrate and one of the film.", "interface_dipole_eV": "How far joining raises the film's levels against the substrate's, from where a common vacuum level puts them."}, "search": ["the learned potential PET-MAD, with D3's dispersion, relaxed 32 placings, and has a work of separation of 0.40 J/m² for this one", "SrTe ends, before relaxing and in one cell of its face, in SrTe, SrTe at 3.3 Å", "PbS ends, before relaxing and in one cell of its face, in PbS, PbS at 3.0 Å"], "other_endings": [], "bonding": "shortest distance across 3.15 Å (S–Sr, the film's atom first); contacts within 1.17 times their covalent radii and 0.7 Å of both atoms' shortest: S–Sr 2.2 per nm² at 3.15–3.39 Å, Pb–Sr 4.5 per nm² at 3.61–3.97 Å", "structure": {"cell_A": [[9.446, 0.0, 0.0], [0.0, 9.446, 0.0], [0.0, 0.0, 53.76]], "symbols": "Sr Te Sr Te Sr Te Sr Te Sr Te Sr Te Sr Te Sr Te Sr Te Sr Te Sr Te Sr Te Sr Te Sr Te Sr Te Sr Te Sr Te Sr Te Sr Te Sr Te Sr Te Sr Te Sr Te Sr Te Pb S Pb S Pb S Pb S Pb S Pb S Pb S Pb S Pb S Pb S Pb S Pb S Pb S Pb S Pb S Pb S Pb S Pb S Pb S Pb S Pb S Pb S Pb S Pb S Pb S Pb S Pb S Pb S Pb S Pb S Pb S Pb S Pb S Pb S Pb S Pb S Pb S Pb S Pb S Pb S", "substrate_atoms": 48, "positions_from_the_learned_potential_A": [[2.37, 2.36, 6.64], [0.0, 0.0, 6.51], [0.01, 0.0, 9.85], [2.36, 2.37, 9.9], [2.36, 2.36, 13.2], [0.0, 0.0, 13.2], [0.0, 0.0, 16.54], [2.36, 2.36, 16.54], [2.36, 2.38, 19.87], [9.44, 9.44, 19.87], [0.02, 0.02, 23.16], [2.4, 2.38, 23.17], [2.37, 7.09, 6.64], [0.0, 4.73, 6.51], [0.01, 4.73, 9.85], [2.36, 7.09, 9.9], [2.36, 7.08, 13.2], [0.0, 4.72, 13.2], [0.0, 4.72, 16.54], [2.36, 7.08, 16.54], [2.35, 7.06, 19.87], [9.44, 4.72, 19.88], [9.44, 4.77, 23.25], [2.32, 7.09, 23.16], [7.09, 2.36, 6.64], [4.73, 0.0, 6.51], [4.73, 0.0, 9.85], [7.09, 2.37, 9.9], [7.08, 2.36, 13.2], [4.72, 0.0, 13.2], [4.72, 0.0, 16.54], [7.08, 2.36, 16.54], [7.1, 2.36, 19.86], [4.73, 9.44, 19.85], [4.73, 9.4, 23.08], [7.14, 2.32, 23.16], [7.09, 7.09, 6.64], [4.73, 4.73, 6.51], [4.73, 4.73, 9.85], [7.09, 7.09, 9.9], [7.08, 7.08, 13.2], [4.72, 4.72, 13.2], [4.72, 4.72, 16.54], [7.08, 7.08, 16.54], [7.08, 7.05, 19.86], [4.73, 4.71, 19.89], [4.74, 4.64, 23.27], [7.04, 7.05, 23.17], [1.54, 1.46, 47.25], [2.49, 4.3, 47.21], [2.49, 4.3, 44.44], [1.55, 1.46, 44.48], [1.54, 1.47, 41.33], [2.48, 4.3, 41.33], [2.48, 4.3, 38.36], [1.54, 1.47, 38.36], [1.54, 1.47, 35.38], [2.48, 4.3, 35.38], [2.48, 4.3, 32.41], [1.54, 1.47, 32.41], [1.45, 1.45, 29.37], [2.47, 4.29, 29.26], [2.42, 4.05, 26.45], [1.44, 1.41, 26.61], [3.43, 7.13, 47.25], [4.38, 0.52, 47.21], [4.38, 0.52, 44.44], [3.44, 7.13, 44.48], [3.43, 7.14, 41.33], [4.37, 0.52, 41.33], [4.37, 0.52, 38.36], [3.43, 7.14, 38.36], [3.43, 7.14, 35.38], [4.37, 0.52, 35.38], [4.37, 0.52, 32.41], [3.43, 7.14, 32.41], [3.47, 7.1, 29.38], [4.37, 0.56, 29.28], [4.28, 0.55, 26.62], [3.55, 7.22, 26.63], [7.21, 9.01, 47.25], [8.16, 2.41, 47.21], [8.15, 2.41, 44.44], [7.21, 9.02, 44.48], [7.21, 9.02, 41.33], [8.15, 2.41, 41.33], [8.15, 2.41, 38.36], [7.21, 9.02, 38.36], [7.21, 9.02, 35.38], [8.15, 2.41, 35.38], [8.15, 2.41, 32.41], [7.21, 9.02, 32.41], [7.24, 9.05, 29.33], [8.11, 2.43, 29.36], [7.94, 2.39, 26.41], [7.17, 9.13, 26.53], [9.1, 5.24, 47.25], [0.6, 8.08, 47.21], [0.6, 8.08, 44.44], [9.1, 5.24, 44.48], [9.1, 5.25, 41.33], [0.59, 8.08, 41.33], [0.59, 8.08, 38.36], [9.1, 5.25, 38.36], [9.1, 5.25, 35.38], [0.59, 8.08, 35.38], [0.59, 8.08, 32.41], [9.1, 5.25, 32.41], [9.09, 5.21, 29.37], [0.61, 8.03, 29.25], [0.85, 7.87, 26.46], [9.14, 5.22, 26.34], [5.32, 3.35, 47.25], [6.27, 6.19, 47.21], [6.27, 6.19, 44.44], [5.32, 3.35, 44.48], [5.32, 3.36, 41.33], [6.26, 6.19, 41.33], [6.26, 6.19, 38.36], [5.32, 3.36, 38.36], [5.32, 3.36, 35.38], [6.26, 6.19, 35.38], [6.26, 6.19, 32.41], [5.32, 3.36, 32.41], [5.31, 3.45, 29.33], [6.31, 6.21, 29.35], [6.42, 6.36, 26.44], [5.27, 3.53, 26.43]], "relaxed_positions_A": [[2.37, 2.36, 6.64], [0.0, 0.0, 6.51], [0.01, 0.0, 9.85], [2.36, 2.37, 9.9], [2.36, 2.36, 13.2], [0.0, 0.0, 13.2], [0.0, 0.0, 16.54], [2.36, 2.36, 16.54], [2.36, 2.38, 19.87], [9.44, 9.44, 19.88], [0.01, 0.02, 23.18], [2.4, 2.38, 23.18], [2.37, 7.09, 6.64], [0.0, 4.73, 6.51], [0.01, 4.73, 9.85], [2.36, 7.09, 9.9], [2.36, 7.08, 13.2], [0.0, 4.72, 13.2], [0.0, 4.72, 16.54], [2.36, 7.08, 16.54], [2.35, 7.07, 19.87], [9.44, 4.72, 19.88], [9.44, 4.77, 23.25], [2.32, 7.1, 23.18], [7.09, 2.36, 6.64], [4.73, 0.0, 6.51], [4.73, 0.0, 9.85], [7.09, 2.37, 9.9], [7.08, 2.36, 13.2], [4.72, 0.0, 13.2], [4.72, 0.0, 16.54], [7.08, 2.36, 16.54], [7.1, 2.37, 19.85], [4.73, 9.44, 19.85], [4.73, 9.4, 23.08], [7.14, 2.33, 23.18], [7.09, 7.09, 6.64], [4.73, 4.73, 6.51], [4.73, 4.73, 9.85], [7.09, 7.09, 9.9], [7.08, 7.08, 13.2], [4.72, 4.72, 13.2], [4.72, 4.72, 16.54], [7.08, 7.08, 16.54], [7.08, 7.06, 19.86], [4.73, 4.72, 19.9], [4.74, 4.65, 23.28], [7.04, 7.05, 23.19], [1.54, 1.47, 47.24], [2.49, 4.31, 47.2], [2.49, 4.31, 44.43], [1.55, 1.48, 44.47], [1.54, 1.48, 41.32], [2.48, 4.31, 41.32], [2.48, 4.31, 38.35], [1.54, 1.48, 38.35], [1.54, 1.48, 35.37], [2.48, 4.31, 35.37], [2.48, 4.31, 32.4], [1.54, 1.48, 32.4], [1.46, 1.45, 29.37], [2.46, 4.28, 29.29], [2.42, 4.06, 26.45], [1.45, 1.41, 26.6], [3.43, 7.14, 47.24], [4.38, 0.53, 47.2], [4.38, 0.53, 44.43], [3.44, 7.14, 44.47], [3.43, 7.15, 41.32], [4.37, 0.54, 41.32], [4.37, 0.54, 38.35], [3.43, 7.15, 38.35], [3.43, 7.15, 35.37], [4.37, 0.54, 35.37], [4.37, 0.54, 32.4], [3.43, 7.15, 32.4], [3.47, 7.09, 29.38], [4.36, 0.57, 29.31], [4.29, 0.55, 26.62], [3.54, 7.2, 26.63], [7.21, 9.03, 47.24], [8.16, 2.42, 47.2], [8.16, 2.42, 44.43], [7.21, 9.03, 44.47], [7.21, 9.04, 41.32], [8.15, 2.43, 41.32], [8.15, 2.43, 38.35], [7.21, 9.04, 38.35], [7.21, 9.04, 35.37], [8.15, 2.43, 35.37], [8.15, 2.43, 32.4], [7.21, 9.04, 32.4], [7.24, 9.05, 29.33], [8.11, 2.44, 29.38], [7.96, 2.39, 26.42], [7.17, 9.12, 26.52], [9.1, 5.25, 47.24], [0.61, 8.09, 47.2], [0.6, 8.09, 44.43], [9.1, 5.26, 44.47], [9.1, 5.26, 41.32], [0.59, 8.09, 41.32], [0.59, 8.09, 38.35], [9.1, 5.26, 38.35], [9.1, 5.26, 35.37], [0.59, 8.09, 35.37], [0.59, 8.09, 32.4], [9.1, 5.26, 32.4], [9.09, 5.21, 29.37], [0.62, 8.03, 29.28], [0.83, 7.88, 26.46], [9.14, 5.23, 26.35], [5.32, 3.36, 47.24], [6.27, 6.2, 47.2], [6.27, 6.2, 44.43], [5.32, 3.37, 44.47], [5.32, 3.37, 41.32], [6.26, 6.2, 41.32], [6.26, 6.2, 38.35], [5.32, 3.37, 38.35], [5.32, 3.37, 35.37], [6.26, 6.2, 35.37], [6.26, 6.2, 32.4], [5.32, 3.37, 32.4], [5.32, 3.44, 29.33], [6.31, 6.22, 29.37], [6.41, 6.35, 26.44], [5.27, 3.51, 26.43]], "largest_force_eV_per_A": 0.022}, "notes_on_the_results": {"warnings": ["Spin–orbit coupling may close or invert PbS's gap, so its edges may be out by a few tenths of an eV.", "The comparison with measurements had no search of the whole zone, and took every spin–orbit shift from r²SCAN, so it doesn't test how the edges of PbS are found here."]}, "run_times": ["structure search with the learned potential PET-MAD and D3 (128 atoms): 103 s on 16 vCPUs (Intel Xeon).", "r²SCAN+rVV10 potentials and edges of a bulk crystal in our DFT code, 2 runs (2 atoms): 5 to 7 s each on 16 vCPUs (AMD EPYC).", "HSE06 band edges of a bulk crystal in our DFT code, 2 runs (2 atoms): 7 to 8 s each on 16 vCPUs (AMD EPYC).", "r²SCAN+rVV10 relaxation of a slab in our DFT code, 3 runs (48 to 128 atoms): 34 to 162 s each on 16 vCPUs (AMD EPYC, Intel Xeon).", "r²SCAN+rVV10 single point of a slab in our DFT code, 3 runs (48 to 128 atoms): 16 to 100 s each on 16 vCPUs (AMD EPYC, Intel Xeon).", "HSE06 band edges of SrTe, at listed points and over the zone, in our DFT code (2 atoms): 11 s on 16 vCPUs (Intel Xeon).", "HSE06 band edges of PbS, at listed points and over the zone, in our DFT code (2 atoms): 9 s on 16 vCPUs (AMD EPYC).", "HSE06 band edges of PbS over the zone, without and with spin–orbit coupling, each started from r²SCAN, in our DFT code (2 atoms): 54 s on 16 vCPUs (Intel Xeon)."]}